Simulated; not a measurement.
{"material": "perovskite BaTiO₃ with 1 Pb for Ba in 8 formula units, stress-free", "wanted": "its energy against competing phases", "series": ["perovskite BaTiO₃ with 1 M for Ba in 8 formula units, stress-free: M changes", "perovskite ATiO₃ with 1 Pb for A in 8 formula units, stress-free: A changes", "perovskite BaTiO₃ with n times 1 Pb for Ba, with its cations in a quasi-random order, stress-free: the share changes"], "method": "Plane-wave PAW DFT in VASP 6.6.1 (a patched build, r10), at 0 K and without spin, in a neutral periodic cell, Ba₇PbTi₈O₂₄. It has a cutoff of 600 eV, mostly the GW potentials, a correction for Pulay stress, and 8 k-points, moved a quarter of a step off Γ. The learned potential PET-MAD searched for distortions from 34 shaken starts, and PBEsol relaxed its lowest 3 minima and went on from the lowest. Each functional relaxed the atoms and the lattice itself, and went on downhill wherever a vibration at Γ was unstable, alone or with a strain, whose stiffness was taken from the learned potential. So only distortions with this cell's period were tried. Each other phase has its own search and relaxations, in a cell and on a k-mesh of its own. HSE06's energies are for the r²SCAN+rVV10 structures, as PBEsol's on a fine k-mesh plus the hybrid's change from it on a coarse one.", "definitions": "A formula unit is that of the undoped host, BaTiO₃, with its share of any added or missing atoms. Energies have no zero-point or thermal part, and no surfaces. A cell's framework is the bonds of the cations on Ti's sites, up to 1.3 times each one's mean length. The cell counts as its phase while it keeps most of the ideal framework's bonds, gains few others, and keeps roughly its shape, so it may be tilted, distorted, or rebuilt around a dopant. Coordinations are Hoppe's effective ones. Other compounds of these elements, which weren't tried, may lie lower.", "known_errors": ["These energies have no check against measurements for such oxides.", "In four cases, finer k-meshes moved these energies by up to 1.5 meV per formula unit (6% of that difference), and HSE06's by up to 4 meV (1% of that one).", "A doped cell is one arrangement, and not an average over them. So the arrangement, and the cell's shape, can decide the sign of a change, and of a trend with the share.", "The learned potential slightly favours polar forms. Of the first 135 cells that were searched again from another seed, two ended lower, by 1 and 4 meV per formula unit. "], "a_formula_unit_could_split_into": {"perovskite BaTiO₃": 0.875, "perovskite PbTiO₃": 0.125}, "its energy over the compounds into which it could split, in meV per formula unit": {"r²SCAN+rVV10": 9.3, "PBEsol": 7.1, "LDA": 5.3, "HSE06": 17.4, "methods_agree_on_the_sign": "yes"}, "each_phase_in_r²SCAN+rVV10": {"perovskite": {"space_group": "R3m", "a_b_c_A": [3.998, 3.998, 3.998], "volume_per_formula_unit_A3": 63.93, "mean_bond_A_and_coordination": {"Ba": [2.825, 11.9], "Pb": [2.759, 10.5], "Ti": [1.95, 5.2]}, "framework's_bonds": {"ideal": 48, "lost": 0, "new": 0}, "largest_shift_from_an_ideal_site_A": 0.28, "HSE06_gap_eV": 3.88}, "perovskite BaTiO₃": {"space_group": "R3m", "a_b_c_A": [4.005, 4.005, 4.007], "volume_per_formula_unit_A3": 64.27, "mean_bond_A_and_coordination": {"Ba": [2.829, 11.9], "Ti": [1.952, 5.1]}, "framework's_bonds": {"ideal": 24, "lost": 0, "new": 0}, "largest_shift_from_an_ideal_site_A": 0.19, "HSE06_gap_eV": 3.87}, "perovskite PbTiO₃": {"space_group": "P4mm", "a_b_c_A": [3.875, 3.875, 4.217], "volume_per_formula_unit_A3": 63.33, "mean_bond_A_and_coordination": {"Pb": [2.623, 7.9], "Ti": [1.91, 4.7]}, "framework's_bonds": {"ideal": 24, "lost": 0, "new": 0}, "largest_shift_from_an_ideal_site_A": 0.51, "HSE06_gap_eV": 2.97}}, "run_times": ["a search with the learned potential PET-MAD, 3 runs (20 to 40 atoms): 76 to 474 s each on 16 vCPUs (AMD EPYC).", "PBEsol relaxation in VASP, 6 runs (40 atoms): 422 to 1,324 s each on 32 vCPUs (AMD EPYC, Intel Xeon).", "PBEsol forces on displaced atoms in VASP, 3 runs (40 atoms): 1,993 to 3,108 s each on 32 vCPUs (AMD EPYC).", "r²SCAN+rVV10 relaxation in VASP, 2 runs (40 atoms): 991 to 1,454 s each on 32 vCPUs (AMD EPYC).", "PBEsol permittivity and Born charges by perturbation theory in VASP, 2 runs (40 atoms): 1,811 to 2,447 s each on 32 vCPUs (AMD EPYC).", "r²SCAN+rVV10 forces on displaced atoms in VASP, 2 runs (40 atoms): 1,209 to 2,347 s each on 32 vCPUs (AMD EPYC).", "r²SCAN+rVV10 relaxation under constant forces in VASP, 3 runs (40 atoms): 1,144 to 2,546 s each on 32 vCPUs (AMD EPYC, Intel Xeon).", "r²SCAN+rVV10 levels on a fine mesh in VASP (40 atoms): 682 s on 32 vCPUs (Intel Xeon).", "PBEsol relaxation under constant forces in VASP, 4 runs (40 atoms): 408 to 1,326 s each on 32 vCPUs (AMD EPYC, Intel Xeon).", "PBEsol levels on a fine mesh in VASP, 2 runs (40 atoms): 517 to 693 s each on 32 vCPUs (AMD EPYC).", "LDA relaxation in VASP (40 atoms): 576 s on 32 vCPUs (AMD EPYC).", "LDA forces on displaced atoms in VASP (40 atoms): 1,134 s on 32 vCPUs (AMD EPYC).", "LDA permittivity and Born charges by perturbation theory in VASP (40 atoms): 4,821 s on 32 vCPUs (Intel Xeon).", "LDA relaxation under constant forces in VASP, 2 runs (40 atoms): 536 to 860 s each on 32 vCPUs (AMD EPYC, Intel Xeon).", "LDA levels on a fine mesh in VASP (40 atoms): 520 s on 32 vCPUs (AMD EPYC).", "HSE06 single point in VASP, 3 runs (20 to 40 atoms): 410 to 1,471 s each on 32 vCPUs (AMD EPYC, Intel Xeon).", "dielectric-dependent hybrid single point in VASP (40 atoms): 994 s on 32 vCPUs (AMD EPYC).", "PBEsol relaxation in VASP, 6 runs (20 atoms): 95 to 377 s each on 16 vCPUs (AMD EPYC, Intel Xeon).", "PBEsol forces on displaced atoms in VASP, 3 runs (20 atoms): 767 to 895 s each on 16 vCPUs (AMD EPYC).", "r²SCAN+rVV10 relaxation in VASP, 2 runs (20 atoms): 628 to 903 s each on 16 vCPUs (AMD EPYC).", "PBEsol permittivity and Born charges by perturbation theory in VASP, 2 runs (20 atoms): 1,120 to 1,710 s each on 16 vCPUs (AMD EPYC, Intel Xeon).", "r²SCAN+rVV10 forces on displaced atoms in VASP, 4 runs (20 atoms): 616 to 859 s each on 16 vCPUs (AMD EPYC, Intel Xeon).", "LDA relaxation in VASP, 2 runs (20 atoms): 174 to 854 s each on 16 vCPUs (AMD EPYC, Intel Xeon).", "LDA forces on displaced atoms in VASP, 2 runs (20 atoms): 547 to 1,448 s each on 16 vCPUs (AMD EPYC).", "PBEsol levels on a fine mesh in VASP, 2 runs (20 atoms): 129 to 291 s each on 16 vCPUs (AMD EPYC, Intel Xeon)."]}